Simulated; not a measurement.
{"formula": "ZrTi2Sn", "space_group": "Cmcm", "property": "plasma frequency and Fermi velocity", "method": {"name": "r²SCAN", "program": "The DFT code and BoltzTraP2 26.3.1", "known_error": "In our tests on 28 metals, its plasma frequencies missed the measured ones by 13% in the median and were mostly too high, most of all in the magnets Fe and FeSn, at 1.7 and 2.6 times the measured."}, "notes": ["BoltzTraP2 interpolated the bands from 1318 irreducible k-points. The sums over the Fermi surface are at 300 K, without spin–orbit coupling. The plasma frequency is Drude's, unscreened. All electrons are taken to have one mean free path λ, which isn't calculated. Correlations that make electrons heavier are left out.", "These are the figures of the magnetic order that is given, and can change much with that order."], "caution": "The crystal's structure or ground state is in some doubt; see the notes after the results.", "structure": {"cell": {"a": 3.995, "b": 20.075, "c": 4.014}, "sites": [["Zr", "4c", 0, 0.1964, 0.25], ["Ti", "4c", 0, 0.5505, 0.25], ["Ti", "4c", 0, 0.9494, 0.25], ["Sn", "4c", 0, 0.3436, 0.25]], "relaxed_in": "r²SCAN", "starting_structure": "a guess, made by putting other elements into another crystal's structure, and relaxing or resizing it with learned potentials"}, "values": {"plasma_frequency_eV": 2.44, "rms_fermi_velocity_1e5_m_per_s": 3.03, "resistivity_times_mean_free_path_1e-16_ohm_m2": 27.5, "lowest_plasma_frequency_eV": 2.1, "highest_plasma_frequency_eV": 2.72, "resistivity_times_mean_free_path_along_best_axis_1e-16_ohm_m2": 20.4, "resistivity_times_mean_free_path_along_worst_axis_1e-16_ohm_m2": 42.2}, "ground_state": {"method": "r²SCAN", "program": "dft", "energy_above_hull_meV_per_atom": 0, "magnetic_order": "antiferromagnetic", "kind_of_order_is_decided_in_this_method": false}, "notes_on_the_results": {"notes": ["The plasma frequency is 2.72 eV along c, 2.47 along a and 2.10 along b, with a root mean square of 2.44. On their own k-mesh, these sums have 0.50 states per eV and atom at the Fermi level.", "The resistivity times λ is 20.4 × 10⁻¹⁶ Ω m² along c, 27.3 along a and 42.2 along b, with a harmonic mean of 27.5.", "The remaining notes are on the crystal's structure and ground state.", "The magnetic order is undecided, since the lowest states are too close to rank with confidence. Only some starts reach its moments, and DFT often gives such a metal moments that the real one lacks, so this one's may not be real."]}, "run_times": {"this_property": ["r²SCAN single point with band energies, 3 runs (16 atoms, 280 k-points, spin-polarised): from 42 s (bands at 72 k-points) to 2.2 min (bands at 320 k-points) on 16 vCPUs (AMD EPYC), summing to 4.0 min.", "BoltzTraP2, band interpolation and Boltzmann transport, 4 runs (16 atoms): from 4 s (18 bands, 72 irreducible k-points) to 11 s (20 bands, 1,318 irreducible k-points) on 4 vCPUs (AMD EPYC), summing to 25 s.", "r²SCAN single point with band energies, 6 runs (16 atoms, 280 k-points, spin-polarised): from 70 s (bands at 480 k-points) to 1.9 min (bands at 439 k-points) on 16 vCPUs (AMD EPYC), summing to 8.9 min.", "Together these used 3.5 vCPU-hours."]}}